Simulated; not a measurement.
{"series": "Adsorption of EtSH on bare oxides", "what_changes": "the oxide", "about": "These values are gathered from the members' own records, and the series may have further members that aren't given here. A pair of members is compared in the methods that have both. The methods disagree on it if two put it in opposite orders, each by more than any stated margin, and it's otherwise too close to tell if one is within that margin. Signs are counted likewise. A percentage is null where the mean size is within the margin. Agreement between methods doesn't show that they're right.", "quantities": [{"quantity": "adsorption energy, in eV", "methods_and_checks": ["Plane-wave PAW DFT, with one adsorbate in a periodic slab's cell. A learned potential proposed the poses, r²SCAN+rVV10 relaxed the best, and the other functionals took its lowest structure, which they relaxed again on metals and left as it was elsewhere, so another form may be lower in them. Each value is for the lowest structure found in which the adsorbate stays whole, counted from the clean slab and the free adsorbate, and is negative for binding. A member that reacted in every start, or in effect in its lowest structure, is missing. Reactions weren't searched for and no barrier was calculated, so a member with no remark on a lower product may be only metastable too. Members can also differ in their cell, as each one's coverage shows, and unlike surfaces in their slab's thickness and in how fully they're ended."], "members": [{"member": "bare MgO(100)", "note": "0.7 per nm²; S partly bonded to the surface's Mg at 2.89 Å, hydrogen-bonded; its class is unchecked against measurements", "r²SCAN+rVV10": -0.54, "rev-vdW-DF2": -0.44, "RPBE-D3": -0.64, "HSE06-D3": -0.71, "ωB97M-V": -0.48}, {"member": "bare α-Al₂O₃(0001)", "note": "0.7 per nm²; S bonded to the surface's Al at 2.42 Å; its class is unchecked against measurements", "r²SCAN+rVV10": -1.42, "rev-vdW-DF2": -1.29, "RPBE-D3": -1.34, "HSE06-D3": -1.54, "ωB97M-V": -1.39}, {"member": "bare α-quartz SiO₂(0001), closed by siloxane bridges", "note": "0.7 per nm²; no bond to the surface; its class is unchecked against measurements", "r²SCAN+rVV10": -0.3, "rev-vdW-DF2": -0.28, "RPBE-D3": -0.33, "HSE06-D3": -0.37, "ωB97M-V": -0.33}, {"member": "bare anatase TiO₂(101)", "note": "0.9 per nm²; S bonded to the surface's Ti at 2.71 Å; its class is unchecked against measurements", "r²SCAN+rVV10": -1.02, "rev-vdW-DF2": -0.89, "RPBE-D3": -0.89, "HSE06-D3": -1.11, "ωB97M-V": -1.0}, {"member": "bare NiO(100)", "note": "0.7 per nm²; S bonded to the surface's Ni at 2.37 Å; its class is unchecked against measurements", "r²SCAN+rVV10": -1.01, "rev-vdW-DF2": -0.97, "RPBE-D3": -0.96, "HSE06-D3": -0.91}, {"member": "bare Cu₂O(111)", "note": "0.8 per nm²; S bonded to the surface's Cu at 2.15 Å; counted from a metastable form of the clean slab; its class is unchecked against measurements; its own record has a doubt", "r²SCAN+rVV10": -1.65, "rev-vdW-DF2": -1.51, "RPBE-D3": -1.65, "HSE06-D3": -1.78, "ωB97M-V": -1.71}, {"member": "bare wurtzite ZnO(10-10)", "note": "0.7 per nm²; S bonded to the surface's Zn at 2.40 Å; the search also met a lower product of a reaction, at -1.74 eV in r²SCAN+rVV10; its class is unchecked against measurements", "r²SCAN+rVV10": -1.25, "rev-vdW-DF2": -1.09, "RPBE-D3": -1.18, "HSE06-D3": -1.21, "ωB97M-V": -1.16}, {"member": "bare β-Ga₂O₃(010)", "note": "0.7 per nm²; S bonded to the surface's Ga at 2.38 Å, hydrogen-bonded; counted from a metastable form of the clean slab; the search also met a lower product of a reaction, at -2.98 eV in r²SCAN+rVV10; its class is unchecked against measurements", "r²SCAN+rVV10": -1.7, "rev-vdW-DF2": -1.49, "RPBE-D3": -1.4, "HSE06-D3": -1.68, "ωB97M-V": -1.6}, {"member": "bare bixbyite Y₂O₃(111)", "note": "0.5 per nm²; S bonded to the surface's Y at 3.07 Å; the search also met a lower product of a reaction, at -2.73 eV in r²SCAN+rVV10; its class is unchecked against measurements", "r²SCAN+rVV10": -1.08, "rev-vdW-DF2": -0.97, "RPBE-D3": -0.88, "HSE06-D3": -1.17, "ωB97M-V": -1.1}, {"member": "bare monoclinic ZrO₂(-111)", "note": "0.8 per nm²; S bonded to the surface's Zr at 2.82 Å, hydrogen-bonded; its class is unchecked against measurements", "r²SCAN+rVV10": -1.1, "rev-vdW-DF2": -0.98, "RPBE-D3": -0.95, "HSE06-D3": -1.2, "ωB97M-V": -1.08}, {"member": "bare α-MoO₃(010)", "note": "0.8 per nm²; no bond to the surface; its class is unchecked against measurements; its own record has a doubt", "r²SCAN+rVV10": -0.27, "rev-vdW-DF2": -0.26, "RPBE-D3": -0.28, "HSE06-D3": -0.24}, {"member": "bare bixbyite In₂O₃(111)", "note": "0.6 per nm²; S bonded to the surface's In at 2.81 Å, hydrogen-bonded; the search also met a lower product of a reaction, at -2.48 eV in r²SCAN+rVV10; its class is unchecked against measurements", "r²SCAN+rVV10": -1.06, "rev-vdW-DF2": -0.87, "RPBE-D3": -0.84, "HSE06-D3": -1.07, "ωB97M-V": -1.0}, {"member": "bare hexagonal La₂O₃(0001)", "note": "0.8 per nm²; S bonded to the surface's La at 3.20 Å; the search also met a lower product of a reaction, at -1.29 eV in r²SCAN+rVV10; its class is unchecked against measurements", "r²SCAN+rVV10": -0.61, "rev-vdW-DF2": -0.52, "RPBE-D3": -0.53, "HSE06-D3": -0.76, "ωB97M-V": -0.62}, {"member": "bare monoclinic HfO₂(-111)", "note": "0.8 per nm²; S bonded to the surface's Hf at 2.78 Å, hydrogen-bonded; the search also met a lower product of a reaction, at -1.69 eV in r²SCAN+rVV10; its class is unchecked against measurements", "r²SCAN+rVV10": -1.18, "rev-vdW-DF2": -1.03, "RPBE-D3": -1.0, "HSE06-D3": -1.25, "ωB97M-V": -1.15}, {"member": "bare monoclinic WO₃(001)", "note": "0.9 per nm²; S bonded to the surface's W at 2.80 Å; its class is unchecked against measurements", "r²SCAN+rVV10": -1.14, "rev-vdW-DF2": -0.97, "RPBE-D3": -0.93, "HSE06-D3": -1.15, "ωB97M-V": -1.08}], "agreement": {"margin": 0.05, "all methods": {"on_each_member's_sign": {"agree": 15, "disagree": 0}, "on_each_pair's_order": {"agree": 82, "disagree": 4, "too_close_to_tell": 19}}, "rev-vdW-DF2 against r²SCAN+rVV10": {"on_each_member's_sign": {"agree": 15, "disagree": 0}, "on_each_pair's_order": {"agree": 90, "disagree": 0, "too_close_to_tell": 15}, "mean_difference": 0.118, "mean_absolute_difference_as_percent_of_the_mean_size": 11.5, "mean_absolute_difference_in_changes_between_members_as_percent_of_their_mean_size": 13.8}, "RPBE-D3 against r²SCAN+rVV10": {"on_each_member's_sign": {"agree": 15, "disagree": 0}, "on_each_pair's_order": {"agree": 86, "disagree": 2, "too_close_to_tell": 17}, "mean_difference": 0.102, "mean_absolute_difference_as_percent_of_the_mean_size": 11.8, "mean_absolute_difference_in_changes_between_members_as_percent_of_their_mean_size": 26.3}, "HSE06-D3 against r²SCAN+rVV10": {"on_each_member's_sign": {"agree": 15, "disagree": 0}, "on_each_pair's_order": {"agree": 88, "disagree": 0, "too_close_to_tell": 17}, "mean_difference": -0.0547, "mean_absolute_difference_as_percent_of_the_mean_size": 7.8, "mean_absolute_difference_in_changes_between_members_as_percent_of_their_mean_size": 18.7}, "ωB97M-V against r²SCAN+rVV10": {"on_each_member's_sign": {"agree": 13, "disagree": 0}, "on_each_pair's_order": {"agree": 68, "disagree": 0, "too_close_to_tell": 10}, "mean_difference": 0.0269, "mean_absolute_difference_as_percent_of_the_mean_size": 4.2, "mean_absolute_difference_in_changes_between_members_as_percent_of_their_mean_size": 12.0}}}]}